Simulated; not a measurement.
{"series": "Adsorption of the compounds MH4 on fluorinated α-Al₂O₃(0001), with 15.3 bridging F per nm²", "what_changes": "the central atom M", "about": "These values are gathered from the members' own records, and the series may have further members that aren't given here. A pair of members is compared in the methods that have both. The methods disagree on it if two put it in opposite orders, each by more than any stated margin, and it's otherwise too close to tell if one is within that margin. Signs are counted likewise. A percentage is null where the mean size is within the margin. Agreement between methods doesn't show that they're right.", "quantities": [{"quantity": "adsorption energy, in eV", "methods_and_checks": ["Plane-wave PAW DFT, with one adsorbate in a periodic slab's cell. A learned potential proposed the poses, r²SCAN+rVV10 relaxed the best, and the other functionals took its lowest structure, which they relaxed again on metals and left as it was elsewhere, so another form may be lower in them. Each value is for the lowest structure found in which the adsorbate stays whole, counted from the clean slab and the free adsorbate, and is negative for binding. A member that reacted in every start, or in effect in its lowest structure, is missing. Reactions weren't searched for and no barrier was calculated, so a member with no remark on a lower product may be only metastable too. Members can also differ in their cell, as each one's coverage shows, and unlike surfaces in their slab's thickness and in how fully they're ended."], "members": [{"member": "CH4", "note": "0.7 per nm²; no bond to the surface; its class is unchecked against measurements", "r²SCAN+rVV10": -0.11, "rev-vdW-DF2": -0.1, "RPBE-D3": -0.13, "HSE06-D3": -0.14, "ωB97M-V": -0.12}, {"member": "SiH4", "note": "0.7 per nm²; no bond to the surface; its class is unchecked against measurements", "r²SCAN+rVV10": -0.16, "rev-vdW-DF2": -0.16, "RPBE-D3": -0.19, "HSE06-D3": -0.23, "ωB97M-V": -0.18}, {"member": "GeH4", "note": "0.7 per nm²; no bond to the surface; its class is unchecked against measurements", "r²SCAN+rVV10": -0.16, "rev-vdW-DF2": -0.15, "RPBE-D3": -0.19, "HSE06-D3": -0.24, "ωB97M-V": -0.18}], "agreement": {"margin": 0.05, "all methods": {"on_each_member's_sign": {"agree": 3, "disagree": 0}, "on_each_pair's_order": {"agree": 0, "disagree": 0, "too_close_to_tell": 3}}, "rev-vdW-DF2 against r²SCAN+rVV10": {"on_each_member's_sign": {"agree": 3, "disagree": 0}, "on_each_pair's_order": {"agree": 0, "disagree": 0, "too_close_to_tell": 3}, "mean_difference": 0.00667, "mean_absolute_difference_as_percent_of_the_mean_size": 4.7, "mean_absolute_difference_in_changes_between_members_as_percent_of_their_mean_size": null}, "RPBE-D3 against r²SCAN+rVV10": {"on_each_member's_sign": {"agree": 3, "disagree": 0}, "on_each_pair's_order": {"agree": 0, "disagree": 0, "too_close_to_tell": 3}, "mean_difference": -0.0267, "mean_absolute_difference_as_percent_of_the_mean_size": 18.6, "mean_absolute_difference_in_changes_between_members_as_percent_of_their_mean_size": null}, "HSE06-D3 against r²SCAN+rVV10": {"on_each_member's_sign": {"agree": 3, "disagree": 0}, "on_each_pair's_order": {"agree": 0, "disagree": 0, "too_close_to_tell": 3}, "mean_difference": -0.06, "mean_absolute_difference_as_percent_of_the_mean_size": 41.9, "mean_absolute_difference_in_changes_between_members_as_percent_of_their_mean_size": null}, "ωB97M-V against r²SCAN+rVV10": {"on_each_member's_sign": {"agree": 3, "disagree": 0}, "on_each_pair's_order": {"agree": 0, "disagree": 0, "too_close_to_tell": 3}, "mean_difference": -0.0167, "mean_absolute_difference_as_percent_of_the_mean_size": 11.6, "mean_absolute_difference_in_changes_between_members_as_percent_of_their_mean_size": null}}}]}